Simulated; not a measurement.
{"series": "Adsorption of WF6 on hydroxylated HfO₂, beyond DFT", "what_changes": "its form and face", "about": "These values are gathered from the members' own records, and the series may have further members that aren't given here. A pair of members is compared in the methods that have both. The methods disagree on it if two put it in opposite orders, each by more than any stated margin, and it's otherwise too close to tell if one is within that margin. Signs are counted likewise. A percentage is null where the mean size is within the margin. Agreement between methods doesn't show that they're right.", "quantities": [{"quantity": "adsorption energy, in eV", "methods_and_checks": ["Plane-wave PAW DFT, with one adsorbate in a periodic slab's cell. A learned potential proposed the poses, r²SCAN+rVV10 relaxed the best, and the other functionals took its lowest structure, which they relaxed again on metals and left as it was elsewhere, so another form may be lower in them. Each value is for the lowest structure found in which the adsorbate stays whole, counted from the clean slab and the free adsorbate, and is negative for binding. A member that reacted in every start, or in effect in its lowest structure, is missing. Reactions weren't searched for and no barrier was calculated, so a member with no remark on a lower product may be only metastable too. Members can also differ in their cell, as each one's coverage shows, and unlike surfaces in their slab's thickness and in how fully they're ended. The methods beyond DFT are single points on r²SCAN+rVV10's structures. The RPA takes the whole slab and PBEsol's orbitals, and rSE adds renormalised single excitations. A CCSD(T)-corrected value is RPA+rSE's on the slab, or failing that r²SCAN+rVV10's, plus CCSD(T)'s difference from it on a capped cluster."], "members": [{"member": "hydroxylated monoclinic HfO₂(-111), with 2.3 terminal OH and 2.3 bridging OH per nm²", "note": "0.8 per nm²; W bonded to the surface's O at 1.95 Å, hydrogen-bonded; in r²SCAN+rVV10 its class is unchecked against measurements; in RPA+rSE its class is unchecked against measurements", "RPA+rSE": -2.44, "RPA": -2.43, "r²SCAN+rVV10": -2.74, "rev-vdW-DF2": -1.97, "RPBE-D3": -1.28, "HSE06-D3": -2.52, "ωB97M-V": -2.71}, {"member": "amorphous HfO₂ with 6.7 OH per nm²", "note": "0.8 per nm²; W bonded to the surface's O at 1.77 Å, hydrogen-bonded, with 2 Hf–O and 1 O–H bonds of the slab opened, reaching below the outermost atoms; in r²SCAN+rVV10 its class is unchecked against measurements; in RPA+rSE its class is unchecked against measurements", "RPA+rSE": -2.24, "RPA": -2.36, "r²SCAN+rVV10": -2.47, "rev-vdW-DF2": -1.96, "RPBE-D3": -1.61, "HSE06-D3": -2.37, "ωB97M-V": -2.49}], "agreement": {"margin": 0.05, "all methods": {"on_each_member's_sign": {"agree": 2, "disagree": 0}, "on_each_pair's_order": {"agree": 0, "disagree": 1}}, "RPA against RPA+rSE": {"on_each_member's_sign": {"agree": 2, "disagree": 0}, "on_each_pair's_order": {"agree": 1, "disagree": 0}, "mean_difference": -0.055, "mean_absolute_difference_as_percent_of_the_mean_size": 2.8, "mean_absolute_difference_in_changes_between_members_as_percent_of_their_mean_size": 65.0}, "r²SCAN+rVV10 against RPA+rSE": {"on_each_member's_sign": {"agree": 2, "disagree": 0}, "on_each_pair's_order": {"agree": 1, "disagree": 0}, "mean_difference": -0.265, "mean_absolute_difference_as_percent_of_the_mean_size": 11.3, "mean_absolute_difference_in_changes_between_members_as_percent_of_their_mean_size": 35.0}, "rev-vdW-DF2 against RPA+rSE": {"on_each_member's_sign": {"agree": 2, "disagree": 0}, "on_each_pair's_order": {"agree": 0, "disagree": 0, "too_close_to_tell": 1}, "mean_difference": 0.375, "mean_absolute_difference_as_percent_of_the_mean_size": 16.0, "mean_absolute_difference_in_changes_between_members_as_percent_of_their_mean_size": 95.0}, "RPBE-D3 against RPA+rSE": {"on_each_member's_sign": {"agree": 2, "disagree": 0}, "on_each_pair's_order": {"agree": 0, "disagree": 1}, "mean_difference": 0.895, "mean_absolute_difference_as_percent_of_the_mean_size": 38.2, "mean_absolute_difference_in_changes_between_members_as_percent_of_their_mean_size": 265.0}, "HSE06-D3 against RPA+rSE": {"on_each_member's_sign": {"agree": 2, "disagree": 0}, "on_each_pair's_order": {"agree": 1, "disagree": 0}, "mean_difference": -0.105, "mean_absolute_difference_as_percent_of_the_mean_size": 4.5, "mean_absolute_difference_in_changes_between_members_as_percent_of_their_mean_size": 25.0}, "ωB97M-V against RPA+rSE": {"on_each_member's_sign": {"agree": 2, "disagree": 0}, "on_each_pair's_order": {"agree": 1, "disagree": 0}, "mean_difference": -0.26, "mean_absolute_difference_as_percent_of_the_mean_size": 11.1, "mean_absolute_difference_in_changes_between_members_as_percent_of_their_mean_size": 10.0}}}]}